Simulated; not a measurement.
{"series": "Wet etching by H₂O₂ with HF, as an oxidant, with 3 further water molecules: Si–H, with H or GeH₃ on the centre", "what_changes": "the number of GeH₃ groups on the centre", "about": "These values are gathered from the members' own records, and the series may have further members that aren't given here. A pair of members is compared in the methods that have both. The methods disagree on it if two put it in opposite orders, each by more than any stated margin, and it's otherwise too close to tell if one is within that margin. Signs are counted likewise. A percentage is null where the mean size is within the margin. Agreement between methods doesn't show that they're right.", "quantities": [{"quantity": "the free-energy barrier at 25 °C, in kJ/mol, as the largest rise from the separate reactants, their complex or an intermediate", "methods_and_checks": ["Each cluster is a free molecule, whose name gives the bond that breaks after a dash, or as atoms 1 and 2 of its SMILES, and one step's rate isn't a film's etch rate. The functionals' values are def2-TZVPD single points by PySCF 2.15.1, in SMD water unless another continuum is named, on B3LYP-D4's structures, which a learned potential proposed, and with B3LYP-D4's vibrations. Any CCSD(T) is Psi4 1.11's DLPNO, with MP2's correction to the basis limit and ωB97M-V's solvation. The separate reactants are the cluster alone, and the etchant with its waters, each at 1 mol/L but for water, which is pure. Every method's barrier is along the path whose top is the lowest found by ωB97M-V, though it may start from a minimum beside that path, and every method's highest free energy is on that same path, which needn't be the lowest by the other methods. These calculations missed their check against measurements. ωB97M-V's barriers are 13 kJ/mol (17%) off on average for molecules in water, and order 49 of 53 clearly different pairs rightly, but its differences are about as far off as the measured ones are large. Against films' etch rates it's 27 kJ/mol (30%) off for Si, Ge and their compounds, and 44 (54%) too low for metals' oxides. It orders only 24 of 35 clear pairs of films rightly, and wrongly makes nitride faster than silica in dilute HF, and Ge slower than Si in H₂O₂.", "In our oxidations by peroxides, ωB97M-V is on average 14 kJ/mol (about 12% of the barrier) above CCSD(T) at 100 highest saddles whose O–O is over 1.7 Å, by up to 49, but on average level with it at 292 shorter ones. So a barrier with a long O–O is probably too high, and its choice between two mechanisms with unlike O–O lengths is unreliable.", "The products' complex is the lowest oxidised form that was found, which may lie further steps beyond the last saddle.", "The etchant's parts start together, and the cost of bringing them together from a dilute bath is left out."], "members": [{"member": "SiH₃–H", "note": "Oxidation in one step. Its zero leaves out the coming together of HF and H₂O₂ from a dilute bath, whose free energy is +10 kJ/mol by ωB97M-V at 1 mol/L, from three waters round each.", "ωB97M-V": 139.8, "PBE0-D3(BJ)": 125.6, "r²SCAN-D4": 98.9, "LC-ωPBE-D3(BJ)": 157.1, "CCSD(T)": 142.1, "ωB97M-V in C-PCM": 143.6}, {"member": "SiH₂(GeH₃)–H", "note": "Oxidation in several steps. Its zero leaves out the coming together of HF and H₂O₂ from a dilute bath, whose free energy is +10 kJ/mol by ωB97M-V at 1 mol/L, from three waters round each.", "ωB97M-V": 141.0, "PBE0-D3(BJ)": 125.4, "r²SCAN-D4": 100.1, "LC-ωPBE-D3(BJ)": 160.1, "ωB97M-V in C-PCM": 142.9}, {"member": "SiH(GeH₃)₂–H", "note": "Oxidation in several steps. Its zero leaves out the coming together of HF and H₂O₂ from a dilute bath, whose free energy is +10 kJ/mol by ωB97M-V at 1 mol/L, from three waters round each.", "ωB97M-V": 145.0, "PBE0-D3(BJ)": 135.2, "LC-ωPBE-D3(BJ)": 164.5, "ωB97M-V in C-PCM": 145.6}, {"member": "Si(GeH₃)₃–H", "note": "Oxidation in one step. Its zero leaves out the coming together of HF and H₂O₂ from a dilute bath, whose free energy is +10 kJ/mol by ωB97M-V at 1 mol/L, from three waters round each.", "ωB97M-V": 145.1, "PBE0-D3(BJ)": 131.7, "r²SCAN-D4": 103.0, "LC-ωPBE-D3(BJ)": 164.6, "ωB97M-V in C-PCM": 149.1}]}, {"quantity": "the path's highest free energy above the separate reactants at 25 °C, in kJ/mol", "methods_and_checks": ["Each cluster is a free molecule, whose name gives the bond that breaks after a dash, or as atoms 1 and 2 of its SMILES, and one step's rate isn't a film's etch rate. The functionals' values are def2-TZVPD single points by PySCF 2.15.1, in SMD water unless another continuum is named, on B3LYP-D4's structures, which a learned potential proposed, and with B3LYP-D4's vibrations. Any CCSD(T) is Psi4 1.11's DLPNO, with MP2's correction to the basis limit and ωB97M-V's solvation. The separate reactants are the cluster alone, and the etchant with its waters, each at 1 mol/L but for water, which is pure. Every method's barrier is along the path whose top is the lowest found by ωB97M-V, though it may start from a minimum beside that path, and every method's highest free energy is on that same path, which needn't be the lowest by the other methods. These calculations missed their check against measurements. ωB97M-V's barriers are 13 kJ/mol (17%) off on average for molecules in water, and order 49 of 53 clearly different pairs rightly, but its differences are about as far off as the measured ones are large. Against films' etch rates it's 27 kJ/mol (30%) off for Si, Ge and their compounds, and 44 (54%) too low for metals' oxides. It orders only 24 of 35 clear pairs of films rightly, and wrongly makes nitride faster than silica in dilute HF, and Ge slower than Si in H₂O₂.", "In our oxidations by peroxides, ωB97M-V is on average 14 kJ/mol (about 12% of the barrier) above CCSD(T) at 100 highest saddles whose O–O is over 1.7 Å, by up to 49, but on average level with it at 292 shorter ones. So a barrier with a long O–O is probably too high, and its choice between two mechanisms with unlike O–O lengths is unreliable.", "The products' complex is the lowest oxidised form that was found, which may lie further steps beyond the last saddle.", "The etchant's parts start together, and the cost of bringing them together from a dilute bath is left out."], "members": [{"member": "SiH₃–H", "ωB97M-V": 139.8, "PBE0-D3(BJ)": 125.6, "r²SCAN-D4": 98.9, "LC-ωPBE-D3(BJ)": 157.1, "CCSD(T)": 142.1, "ωB97M-V in C-PCM": 143.6}, {"member": "SiH₂(GeH₃)–H", "ωB97M-V": 141.0, "PBE0-D3(BJ)": 125.4, "r²SCAN-D4": 100.1, "LC-ωPBE-D3(BJ)": 160.1, "ωB97M-V in C-PCM": 142.9}, {"member": "SiH(GeH₃)₂–H", "ωB97M-V": 145.0, "PBE0-D3(BJ)": 135.2, "LC-ωPBE-D3(BJ)": 164.5, "ωB97M-V in C-PCM": 145.6}, {"member": "Si(GeH₃)₃–H", "ωB97M-V": 145.1, "PBE0-D3(BJ)": 131.7, "r²SCAN-D4": 103.0, "LC-ωPBE-D3(BJ)": 164.6, "ωB97M-V in C-PCM": 149.1}]}]}